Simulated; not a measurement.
{"material": "F-43m InSb(110) on I4₁/amd CaCrO₄(100)", "family": "junctions of semiconductors and insulators", "design": {"substrate": "CaCrO4", "film": "InSb", "fit": 1}, "method": "One abrupt interface between two stoichiometric slabs in vacuum, at 0 K, with the film strained to the substrate. Indices are on the axes of each space group's standard setting. Each crystal was relaxed beforehand in r²SCAN+rVV10 in VASP. The learned potential PET-MAD ranked its faces and endings, and with D3 chose the arrangement, and but for magnetic metals and some other magnets set the film's thinning and inner displacements and each slab's far face, which DFT holds as they are. r²SCAN+rVV10 in our DFT code (PAW, 480 eV, dipole correction) relaxed up to 6 Å on each side of the interface, and the same atoms of each slab alone, for up to three pairs of endings. The values are those of the pair with the highest work of separation less the cost of its two cuts, which is the potential's less what the bare slabs gain in DFT. Band edges are those of the unstrained bulk crystals in HSE06, plus any spin–orbit shift from r²SCAN in VASP, lined up by the atoms' potentials in each slab's middle, and followed to the interface along any field there.", "check_against_measurements": {"summary": "The valence offsets were compared with published measurements on 103 pairs, whatever face was measured, and the conduction offsets on 40, many of them derived from measured gaps. They were 0.91 and 0.93 eV off (root mean square). Half of the valence offsets were within 0.38 eV, but 19 missed by over 1 eV, and the worst by 3.9 eV. Sorted afterwards, those with a face that is said to be made neutral by a partly filled plane, or with a warning of a field, did no better than predicting no change, and those with a gap of over 6 eV were about 1.2 eV off. The work and the dipole are unchecked. About a fifth of the library was added after this comparison: most of its magnets, ordered alloys and semimetals, every crystal of over 24 atoms, and those with Pr, Nd or a noble gas.", "properties": {"valence offset": {"bar": "missed, with a mean error in a change of 0.92 eV, against a bar of 0.35 and 1.76 for predicting no change", "least_change_taken_as_resolved": "0.95 eV"}, "conduction offset": {"bar": "missed, with a mean error in a change of 0.70 eV, against a bar of 0.35 and 1.42 for predicting no change", "least_change_taken_as_resolved": "0.95 eV"}}}, "known_limit": "Our DFT code often warns that a k-mesh, which is shifted off Γ, lacks the crystal's symmetry. For 107 bulk crystals with that warning, the HSE06 gaps were within 0.1 eV of VASP's. Its effect on the slabs is untested.", "warnings": ["Nothing tests how far the two crystals would react in time, or whether this interface could be grown. Other faces, endings or oxygen contents can give very different values."], "caution": "Some of these results are doubtful; see the notes after them.", "substrate": {"formula": "CaCrO4", "space_group": "I4_1/amd", "lattice_lengths_A": [7.217, 7.217, 6.256], "face": "(100)", "cells_in_the_ending": 1, "outer_planes_before_relaxing": "O₂, Ca₂Cr₂O₄ at 1.3 Å, O₂ at 2.6 Å", "on_the_relaxed_bare_face": "each element's outermost atom lies at a depth of 0.0 Å for O, 1.2 Å for Cr and 1.3 Å for Ca", "hse06_gap_eV": 3.56, "r2scan_rvv10_gap_without_spin_orbit_coupling_eV": 2.47, "spin_orbit_coupling_included": false, "bare_ionisation_energy_eV": 8.56, "bare_electron_affinity_eV": 5.0}, "film": {"formula": "InSb", "space_group": "F-43m", "lattice_lengths_A": [6.528, 6.528, 6.528], "face": "(110)", "cells_in_the_ending": 1, "outer_planes_before_relaxing": "InSb, InSb at 2.3 Å", "on_the_relaxed_bare_face": "each element's outermost atom lies at a depth of 0.0 Å for Sb and 0.8 Å for In", "note": "The lattice lengths are the unstrained crystal's, and the bare levels the strained film's.", "hse06_gap_eV": 0.09, "r2scan_rvv10_gap_without_spin_orbit_coupling_eV": 0.09, "spin_orbit_coupling_included": true, "bare_ionisation_energy_eV": 4.61, "bare_electron_affinity_eV": 4.52}, "fit": "3 cells of InSb(110) on 2 of CaCrO₄(100), with [001] along [001], in 90.3 Å² and 180 atoms; the film is strained by +4.2% and −4.2% in the plane and +0.5% along its normal", "values": {"valence_offset_eV": 3.48, "conduction_offset_eV": 0.0, "work_of_separation_J_per_m2": 0.48, "shortest_distance_across_A": 2.29, "interface_dipole_eV": -0.48, "alignment": "between types I and II, as the two conduction edges are nearly level"}, "standard_errors": {"valence_offset_eV": 0.2, "conduction_offset_eV": 0.2, "interface_dipole_eV": 0.2}, "definitions": {"valence_offset_eV": "The film's valence edge less the substrate's.", "conduction_offset_eV": "The film's conduction edge less the substrate's.", "work_of_separation_J_per_m2": "The energy to part the interface into two relaxed slabs, with the film still strained.", "shortest_distance_across_A": "The shortest distance between an atom of the substrate and one of the film.", "interface_dipole_eV": "How far joining raises the film's levels against the substrate's, from where a common vacuum level puts them.", "standard_errors": "Rough allowances for tied endings, a field in a slab, charge in r²SCAN's bands or a semimetal's gap on the k-mesh. They aren't statistical, and leave out the method's own error."}, "search": ["the learned potential PET-MAD, with D3's dispersion, relaxed 32 placings, and has a work of separation of 0.51 J/m² for this one", "CaCrO₄ ends, before relaxing and in one cell of its face, in O₂, Ca₂Cr₂O₄ at 1.3 Å, O₂ at 2.6 Å", "InSb ends, before relaxing and in one cell of its face, in InSb, InSb at 2.3 Å"], "other_endings": [], "bonding": "shortest distance across 2.29 Å (In–O, the film's atom first); contacts within 1.17 times their covalent radii and 0.7 Å of both atoms' shortest: In–O 3.3 per nm² at 2.29–2.34 Å, Sb–Ca 3.3 per nm² at 3.35–3.38 Å", "structure": {"cell_A": [[6.256, 0.0, 0.0], [0.0, 14.435, 0.0], [0.0, 0.0, 53.76]], "symbols": "O O Ca Ca Cr Cr O O O O O O O O Ca Ca Cr Cr O O O O O O O O Ca Ca Cr Cr O O O O O O O O Ca Ca Cr Cr O O O O O O O O Ca Ca Cr Cr O O O O O O O O Ca Ca Cr Cr O O O O O O O O Ca Ca Cr Cr O O O O O O O O Ca Ca Cr Cr O O O O O O O O Ca Ca Cr Cr O O O O O O O O Ca Ca Cr Cr O O O O O O In Sb In Sb In Sb In Sb In Sb In Sb In Sb In Sb In Sb In Sb In Sb In Sb In Sb In Sb In Sb In Sb In Sb In Sb In Sb In Sb In Sb In Sb In Sb In Sb In Sb In Sb In Sb In Sb In Sb In Sb", "substrate_atoms": 120, "positions_from_the_learned_potential_A": [[2.12, 14.42, 6.9], [2.57, 3.6, 6.9], [4.64, 3.6, 8.25], [0.05, 14.42, 8.25], [3.16, 14.42, 8.13], [1.54, 3.6, 8.13], [4.18, 5.91, 8.09], [0.52, 4.9, 8.09], [4.17, 1.29, 8.07], [0.52, 2.3, 8.08], [2.51, 3.59, 9.47], [2.19, 14.43, 9.47], [5.25, 3.6, 10.48], [5.7, 0.0, 10.48], [1.58, 14.43, 11.75], [3.12, 3.61, 11.76], [6.25, 3.61, 11.78], [4.7, 14.43, 11.78], [0.99, 2.31, 11.79], [3.7, 1.3, 11.78], [0.99, 4.91, 11.78], [3.71, 5.91, 11.78], [5.7, 7.22, 13.07], [5.25, 3.61, 13.07], [2.12, 0.0, 14.06], [2.57, 3.61, 14.06], [4.69, 3.61, 15.37], [0.0, 0.0, 15.37], [3.13, 0.0, 15.37], [1.56, 3.61, 15.37], [4.14, 5.91, 15.37], [0.55, 4.92, 15.37], [4.14, 1.31, 15.37], [0.55, 2.3, 15.37], [2.57, 3.61, 16.68], [2.12, 0.0, 16.68], [5.25, 3.61, 17.67], [5.7, 0.0, 17.67], [1.58, 0.0, 18.94], [3.11, 3.62, 18.95], [6.25, 3.6, 18.96], [4.71, 0.0, 18.97], [1.0, 2.3, 18.97], [3.71, 1.3, 18.99], [0.98, 4.9, 18.98], [3.69, 5.91, 18.95], [5.67, 7.22, 20.25], [5.24, 3.58, 20.27], [2.12, 0.01, 21.32], [2.54, 3.63, 21.34], [4.68, 3.65, 22.47], [0.06, 0.02, 22.52], [3.19, 0.01, 22.56], [1.55, 3.69, 22.65], [4.11, 5.92, 22.5], [0.47, 4.92, 22.56], [4.2, 1.31, 22.54], [0.63, 2.34, 22.74], [2.56, 3.9, 23.96], [2.3, 0.02, 23.97], [2.12, 7.2, 6.9], [2.57, 10.82, 6.9], [4.64, 10.81, 8.25], [0.05, 7.21, 8.25], [3.16, 7.21, 8.13], [1.54, 10.81, 8.13], [4.18, 13.12, 8.09], [0.52, 12.11, 8.09], [4.17, 8.51, 8.07], [0.52, 9.51, 8.08], [2.51, 10.81, 9.47], [2.19, 7.21, 9.47], [5.25, 10.82, 10.48], [5.7, 7.22, 10.48], [1.58, 7.22, 11.75], [3.12, 10.82, 11.76], [6.25, 10.82, 11.78], [4.7, 7.22, 11.78], [0.99, 9.52, 11.79], [3.7, 8.51, 11.78], [0.99, 12.12, 11.78], [3.71, 13.13, 11.78], [5.7, 14.43, 13.07], [5.25, 10.83, 13.07], [2.12, 7.22, 14.06], [2.57, 10.83, 14.06], [4.69, 10.83, 15.37], [0.0, 7.22, 15.37], [3.13, 7.22, 15.37], [1.56, 10.83, 15.37], [4.14, 13.13, 15.37], [0.55, 12.14, 15.37], [4.14, 8.53, 15.37], [0.55, 9.52, 15.37], [2.57, 10.83, 16.68], [2.12, 7.22, 16.68], [5.25, 10.83, 17.67], [5.7, 7.22, 17.67], [1.54, 7.22, 18.92], [3.12, 10.82, 18.95], [6.25, 10.84, 18.96], [4.68, 7.22, 18.95], [0.98, 9.54, 18.99], [3.69, 8.52, 18.95], [1.0, 12.14, 18.96], [3.72, 13.14, 18.99], [5.73, 0.0, 20.28], [5.24, 10.87, 20.27], [2.09, 7.23, 21.19], [2.54, 10.83, 21.34], [4.68, 10.81, 22.47], [6.24, 7.23, 22.47], [3.1, 7.23, 22.48], [1.55, 10.77, 22.65], [4.2, 13.15, 22.54], [0.63, 12.12, 22.74], [4.11, 8.54, 22.49], [0.47, 9.54, 22.56], [2.56, 10.56, 23.96], [2.11, 7.23, 23.76], [0.58, 7.23, 46.08], [1.88, 4.83, 46.86], [3.18, 4.83, 44.33], [4.72, 7.23, 44.24], [0.11, 7.23, 41.95], [1.63, 4.82, 41.95], [3.24, 4.82, 39.63], [4.76, 7.23, 39.63], [0.11, 7.23, 37.31], [1.63, 4.82, 37.31], [3.24, 4.82, 34.99], [4.76, 7.23, 34.99], [0.11, 7.23, 32.67], [1.63, 4.82, 32.67], [3.24, 4.82, 30.35], [4.76, 7.23, 30.35], [0.03, 7.23, 27.96], [1.6, 4.83, 28.05], [3.42, 4.77, 25.88], [4.87, 7.24, 25.56], [0.58, 12.05, 46.08], [1.88, 9.64, 46.86], [3.18, 9.64, 44.33], [4.72, 12.05, 44.24], [0.11, 12.04, 41.95], [1.63, 9.63, 41.95], [3.24, 9.63, 39.63], [4.76, 12.04, 39.63], [0.11, 12.04, 37.31], [1.63, 9.63, 37.31], [3.24, 9.63, 34.99], [4.76, 12.04, 34.99], [0.11, 12.04, 32.67], [1.63, 9.63, 32.67], [3.24, 9.63, 30.35], [4.76, 12.04, 30.35], [0.08, 12.04, 27.99], [1.6, 9.63, 28.05], [3.42, 9.7, 25.88], [4.95, 12.09, 25.61], [0.58, 2.42, 46.08], [1.88, 0.02, 46.86], [3.18, 0.02, 44.33], [4.72, 2.42, 44.24], [0.11, 2.42, 41.95], [1.63, 0.01, 41.95], [3.24, 0.01, 39.63], [4.76, 2.42, 39.63], [0.11, 2.42, 37.31], [1.63, 0.01, 37.31], [3.24, 0.01, 34.99], [4.76, 2.42, 34.99], [0.11, 2.42, 32.67], [1.63, 0.01, 32.67], [3.24, 0.01, 30.35], [4.76, 2.42, 30.35], [0.08, 2.42, 27.99], [1.59, 0.01, 28.09], [3.41, 0.02, 25.93], [4.95, 2.39, 25.6]], "relaxed_positions_A": [[2.12, 14.42, 6.9], [2.57, 3.6, 6.9], [4.64, 3.6, 8.25], [0.05, 14.42, 8.25], [3.16, 14.42, 8.13], [1.54, 3.6, 8.13], [4.18, 5.91, 8.09], [0.52, 4.9, 8.09], [4.17, 1.29, 8.07], [0.52, 2.3, 8.08], [2.51, 3.59, 9.47], [2.19, 14.43, 9.47], [5.25, 3.6, 10.48], [5.7, 0.0, 10.48], [1.58, 14.43, 11.75], [3.12, 3.61, 11.76], [6.25, 3.61, 11.78], [4.7, 14.43, 11.78], [0.99, 2.31, 11.79], [3.7, 1.3, 11.78], [0.99, 4.91, 11.78], [3.71, 5.91, 11.78], [5.7, 7.22, 13.07], [5.25, 3.61, 13.07], [2.12, 0.0, 14.06], [2.57, 3.61, 14.06], [4.69, 3.61, 15.37], [0.0, 0.0, 15.37], [3.13, 0.0, 15.37], [1.56, 3.61, 15.37], [4.14, 5.91, 15.37], [0.55, 4.92, 15.37], [4.14, 1.31, 15.37], [0.55, 2.3, 15.37], [2.57, 3.61, 16.68], [2.12, 0.0, 16.68], [5.25, 3.61, 17.67], [5.7, 0.0, 17.67], [1.58, 0.0, 18.96], [3.12, 3.61, 18.98], [6.25, 3.6, 18.96], [4.71, 0.0, 18.98], [1.0, 2.31, 18.96], [3.71, 1.3, 18.99], [0.98, 4.9, 18.98], [3.68, 5.92, 18.95], [5.67, 7.22, 20.25], [5.24, 3.58, 20.26], [2.11, 0.01, 21.31], [2.55, 3.64, 21.32], [4.68, 3.64, 22.48], [0.07, 0.01, 22.55], [3.19, 0.01, 22.55], [1.55, 3.68, 22.63], [4.11, 5.92, 22.49], [0.47, 4.92, 22.56], [4.2, 1.31, 22.53], [0.63, 2.33, 22.69], [2.55, 3.85, 23.94], [2.31, 0.01, 23.96], [2.12, 7.2, 6.9], [2.57, 10.82, 6.9], [4.64, 10.81, 8.25], [0.05, 7.21, 8.25], [3.16, 7.21, 8.13], [1.54, 10.81, 8.13], [4.18, 13.12, 8.09], [0.52, 12.11, 8.09], [4.17, 8.51, 8.07], [0.52, 9.51, 8.08], [2.51, 10.81, 9.47], [2.19, 7.21, 9.47], [5.25, 10.82, 10.48], [5.7, 7.22, 10.48], [1.58, 7.22, 11.75], [3.12, 10.82, 11.76], [6.25, 10.82, 11.78], [4.7, 7.22, 11.78], [0.99, 9.52, 11.79], [3.7, 8.51, 11.78], [0.99, 12.12, 11.78], [3.71, 13.13, 11.78], [5.7, 14.43, 13.07], [5.25, 10.83, 13.07], [2.12, 7.22, 14.06], [2.57, 10.83, 14.06], [4.69, 10.83, 15.37], [0.0, 7.22, 15.37], [3.13, 7.22, 15.37], [1.56, 10.83, 15.37], [4.14, 13.13, 15.37], [0.55, 12.14, 15.37], [4.14, 8.53, 15.37], [0.55, 9.52, 15.37], [2.57, 10.83, 16.68], [2.12, 7.22, 16.68], [5.25, 10.83, 17.67], [5.7, 7.22, 17.67], [1.54, 7.22, 18.94], [3.12, 10.83, 18.98], [6.25, 10.84, 18.96], [4.68, 7.22, 18.95], [0.98, 9.54, 18.98], [3.68, 8.52, 18.94], [1.0, 12.13, 18.96], [3.71, 13.14, 18.99], [5.72, 0.0, 20.28], [5.24, 10.86, 20.26], [2.08, 7.23, 21.2], [2.55, 10.82, 21.32], [4.68, 10.82, 22.48], [6.25, 7.23, 22.49], [3.11, 7.23, 22.48], [1.55, 10.77, 22.63], [4.2, 13.15, 22.53], [0.63, 12.13, 22.69], [4.11, 8.54, 22.49], [0.47, 9.54, 22.56], [2.55, 10.61, 23.94], [2.13, 7.23, 23.78], [0.54, 7.24, 46.1], [1.84, 4.83, 46.88], [3.15, 4.83, 44.35], [4.69, 7.24, 44.26], [0.07, 7.23, 41.97], [1.6, 4.83, 41.97], [3.2, 4.83, 39.65], [4.73, 7.23, 39.65], [0.07, 7.23, 37.33], [1.6, 4.83, 37.33], [3.2, 4.83, 35.01], [4.73, 7.23, 35.01], [0.07, 7.23, 32.69], [1.6, 4.83, 32.69], [3.2, 4.83, 30.37], [4.73, 7.23, 30.37], [0.01, 7.23, 27.99], [1.58, 4.83, 28.04], [3.45, 4.75, 25.91], [4.9, 7.23, 25.56], [0.54, 12.05, 46.1], [1.84, 9.64, 46.88], [3.15, 9.64, 44.35], [4.69, 12.05, 44.26], [0.07, 12.04, 41.97], [1.6, 9.64, 41.97], [3.2, 9.64, 39.65], [4.73, 12.04, 39.65], [0.07, 12.04, 37.33], [1.6, 9.64, 37.33], [3.2, 9.64, 35.01], [4.73, 12.04, 35.01], [0.07, 12.04, 32.69], [1.6, 9.64, 32.69], [3.2, 9.64, 30.37], [4.73, 12.04, 30.37], [0.07, 12.04, 28.04], [1.58, 9.63, 28.04], [3.45, 9.71, 25.91], [4.99, 12.1, 25.6], [0.54, 2.43, 46.1], [1.84, 0.02, 46.88], [3.15, 0.02, 44.35], [4.69, 2.43, 44.26], [0.07, 2.42, 41.97], [1.6, 0.01, 41.97], [3.2, 0.01, 39.65], [4.73, 2.42, 39.65], [0.07, 2.42, 37.33], [1.6, 0.01, 37.33], [3.2, 0.01, 35.01], [4.73, 2.42, 35.01], [0.07, 2.42, 32.69], [1.6, 0.01, 32.69], [3.2, 0.01, 30.37], [4.73, 2.42, 30.37], [0.07, 2.43, 28.04], [1.57, 0.02, 28.08], [3.42, 0.02, 25.97], [4.99, 2.36, 25.6]], "largest_force_eV_per_A": 0.013}, "notes_on_the_results": {"warnings": ["r²SCAN inverts InSb's bands, at least with spin–orbit coupling, so its shifts are those of its p and s levels at Γ, which were told apart once beforehand. Its edges are less sure for that.", "In r²SCAN's narrower gaps the two crystals' bands overlap, so charge that passes between them may make the offsets too small."]}, "run_times": ["structure search with the learned potential PET-MAD and D3 (180 atoms): 537 s on 16 vCPUs (AMD EPYC).", "r²SCAN+rVV10 potentials and edges of a bulk crystal in our DFT code, 2 runs (2 to 12 atoms): 5 to 6 s each on 16 vCPUs (AMD EPYC, Intel Xeon).", "HSE06 band edges of a bulk crystal in our DFT code, 2 runs (2 to 12 atoms): 6 to 11 s each on 16 vCPUs (AMD EPYC, Intel Xeon).", "r²SCAN+rVV10 relaxation of a slab in our DFT code, 3 runs (60 to 180 atoms): 54 to 1,277 s each on 16 vCPUs (AMD EPYC).", "r²SCAN+rVV10 single point of a slab in our DFT code, 3 runs (60 to 180 atoms): 29 to 435 s each on 16 vCPUs (AMD EPYC)."]}